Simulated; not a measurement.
{"material": "P4/nmm ZrSiS(001) on I4₁/amd TiO₂(112)", "family": "metals on semiconductors and insulators", "design": {"substrate": "TiO2 I4_1/amd", "film": "ZrSiS", "fit": 1}, "method": "One abrupt interface between two stoichiometric slabs in vacuum, at 0 K, with the film strained to the substrate. Indices are on the axes of each space group's standard setting. Each crystal was relaxed beforehand in r²SCAN+rVV10 in VASP. The learned potential PET-MAD ranked its faces and endings, and with D3 chose the arrangement, and but for magnetic metals and some other magnets set the film's thinning and inner displacements and each slab's far face, which DFT holds as they are. r²SCAN+rVV10 in our DFT code (PAW, 480 eV, dipole correction) relaxed up to 6 Å on each side of the interface, and the same atoms of each slab alone, for up to three pairs of endings. The values are those of the pair with the highest work of separation less the cost of its two cuts, which is the potential's less what the bare slabs gain in DFT. Band edges are those of the unstrained bulk crystals in HSE06, plus any spin–orbit shift from r²SCAN in VASP, lined up by the atoms' potentials in each slab's middle, and followed to the interface along any field there.", "check_against_measurements": {"summary": "The barriers were compared with published measurements on 249 pairs, whatever face was measured and with a pair's two barriers related by its measured gap, and were 0.45 eV off for electrons and 0.53 for holes (root mean square), with the largest misses on wide gaps. Their differences between two substrates under one metal beat predicting none, though for electrons only narrowly without the gaps of over 5 eV, but those between two metals on one substrate didn't: they were 0.44 eV off against 0.38, though 70% of those measured at 0.2 eV or more had the right sign. The works were compared with those of 62 pairs, mostly from liquid drops on ceramics or glass and then raised by 28% (the median by which the solid metals' calculated surface energies exceed their liquids' measured surface tensions), and were 0.76 J/m² too high on average, most of all on nitrides, SiC and diamond, and their differences were worse than predicting none (1.04 against 0.54 J/m²). The dipole is unchecked. Where two metals' barriers were calculated to differ by 0.65 eV or more, the measured difference was typically a third of that, so a ranking of metals is the calculation's, and may not hold in real contacts. The 25 electron barriers that were calculated at 0.6 eV or less, with 1.5 eV or more for holes, were 0.5 eV too low on average. About a fifth of the library was added after this comparison: most of its magnets, ordered alloys and semimetals, every crystal of over 24 atoms, and those with Pr, Nd or a noble gas. Eleven electron barriers with those metals, seven of them Cr's, were then 0.77 eV off, or 0.43 without Cr on BN, which was 2.2 eV too low. Three more were stopped unfinished.", "properties": {"electron barrier": {"bar": "missed, with an error in a change of substrate of 0.63 eV, against a bar of 0.40 and 1.31 for predicting no change", "least_change_taken_as_resolved": "0.65 eV"}, "hole barrier": {"bar": "missed, with an error in a change of substrate of 0.80 eV, against a bar of 0.40 and 1.71 for predicting no change", "least_change_taken_as_resolved": "0.8 eV"}}, "failed": {"a barrier's change between two metals on one substrate": "an error of 0.44 eV, against a bar of 0.40 and 0.38 for predicting no change", "work of separation": "an error in a change of 1.04 J/m², against a bar of 0.45 and 0.54 for predicting no change"}}, "known_limit": "Against measurements of liquid metals on crystals with a gap, this method's works of separation did worse than predicting no change. They are those of ideal, clean faces, and can be many times the measured ones, above all on diamond, SiC and nitrides. Our DFT code often warns that a k-mesh, which is shifted off Γ, lacks the crystal's symmetry. For 107 bulk crystals with that warning, the HSE06 gaps were within 0.1 eV of VASP's. Its effect on the slabs is untested.", "warnings": ["Nothing tests how far the two crystals would react in time, or whether this interface could be grown. Other faces, endings or oxygen contents can give very different values."], "caution": "Some of these results are doubtful; see the notes after them.", "substrate": {"formula": "TiO2", "space_group": "I4_1/amd", "lattice_lengths_A": [3.785, 3.785, 9.516], "face": "(112)", "cells_in_the_ending": 1, "outer_planes_before_relaxing": "O₂, Ti₂ at 1.0 Å, O₂ at 1.9 Å, O₂ at 2.3 Å", "on_the_relaxed_bare_face": "each element's outermost atom lies at a depth of 0.0 Å for O and 1.0 Å for Ti", "hse06_gap_eV": 3.59, "r2scan_rvv10_gap_without_spin_orbit_coupling_eV": 2.48, "spin_orbit_coupling_included": false, "bare_ionisation_energy_eV": 8.77, "bare_electron_affinity_eV": 5.17}, "film": {"formula": "ZrSiS", "space_group": "P4/nmm", "lattice_lengths_A": [3.544, 3.544, 8.116], "face": "(001)", "cells_in_the_ending": 1, "outer_planes_before_relaxing": "S, Zr at 0.9 Å", "on_the_relaxed_bare_face": "each element's outermost atom lies at a depth of 0.0 Å for S, 1.0 Å for Zr and 3.2 Å for Si", "note": "The lattice lengths are the unstrained crystal's, and the bare levels the strained film's.", "bare_work_function_eV": 4.82}, "fit": "5 cells of ZrSiS(001) on 2 of TiO₂(112), with [2-10] along [3-1-1], in 58.5 Å² and 156 atoms; the film is strained by −2.6% and −4.5% in the plane and +3.8% along its normal", "values": {"electron_barrier_eV": 0.32, "hole_barrier_eV": 3.27, "work_of_separation_J_per_m2": 0.24, "shortest_distance_across_A": 3.02, "interface_dipole_eV": -0.68}, "standard_errors": {"electron_barrier_eV": 0.2, "hole_barrier_eV": 0.2, "interface_dipole_eV": 0.2}, "definitions": {"electron_barrier_eV": "The substrate's conduction edge less the Fermi level.", "hole_barrier_eV": "The Fermi level less the substrate's valence edge.", "work_of_separation_J_per_m2": "The energy to part the interface into two relaxed slabs, with the film still strained.", "shortest_distance_across_A": "The shortest distance between an atom of the substrate and one of the film.", "interface_dipole_eV": "How far joining raises the film's levels against the substrate's, from where a common vacuum level puts them.", "standard_errors": "Rough allowances for tied endings, a field in a slab, charge in r²SCAN's bands or a semimetal's gap on the k-mesh. They aren't statistical, and leave out the method's own error."}, "search": ["the learned potential PET-MAD, with D3's dispersion, relaxed 32 placings, and has a work of separation of 0.27 J/m² for this one", "TiO₂ ends, before relaxing and in one cell of its face, in O₂, Ti₂ at 1.0 Å, O₂ at 1.9 Å, O₂ at 2.3 Å", "ZrSiS ends, before relaxing and in one cell of its face, in S, Zr at 0.9 Å"], "other_endings": [], "bonding": "shortest distance across 3.02 Å (S–O, the film's atom first); contacts within 1.17 times their covalent radii and 0.7 Å of both atoms' shortest: none", "structure": {"cell_A": [[5.353, 5.459, 0.0], [-5.353, 5.459, 0.0], [0.0, 0.0, 50.4]], "symbols": "O O Ti Ti O O O O Ti Ti O O O O Ti Ti O O O O Ti Ti O O O O Ti Ti O O O O Ti Ti O O O O Ti Ti O O O O Ti Ti O O O O Ti Ti O O O O Ti Ti O O O O Ti Ti O O O O Ti Ti O O O O Ti Ti O O O O Ti Ti O O O O Ti Ti O O O O Ti Ti O O S Zr Si Si Zr S S Zr Si Si Zr S S Zr Si Si Zr S S Zr Si Si Zr S S Zr Si Si Zr S S Zr Si Si Zr S S Zr Si Si Zr S S Zr Si Si Zr S S Zr Si Si Zr S S Zr Si Si Zr S", "substrate_atoms": 96, "positions_from_the_learned_potential_A": [[4.09, 4.95, 7.33], [-0.08, 7.68, 7.33], [-1.13, 6.46, 8.32], [-0.22, 9.19, 8.32], [0.07, 0.15, 9.31], [-1.41, 8.34, 9.31], [1.33, 3.52, 9.57], [-2.67, 6.24, 9.57], [1.42, 5.18, 10.6], [-2.76, 7.91, 10.6], [2.69, 4.19, 11.57], [1.33, 1.46, 11.57], [-1.36, 7.58, 11.95], [0.02, 10.31, 11.95], [-1.34, 9.29, 12.91], [-0.0, 6.56, 12.91], [0.0, 8.29, 13.88], [-1.34, 5.56, 13.88], [-4.01, 6.25, 14.27], [2.68, 3.52, 14.27], [1.34, 2.52, 15.24], [2.68, 5.25, 15.24], [-2.68, 6.98, 16.22], [1.34, 4.25, 16.22], [4.01, 4.94, 16.6], [0.0, 7.67, 16.6], [-1.34, 6.67, 17.58], [0.0, 9.4, 17.58], [0.0, 5.67, 18.55], [-1.34, 8.4, 18.55], [1.34, 3.62, 18.94], [-2.68, 6.35, 18.94], [1.34, 5.35, 19.91], [-2.68, 8.08, 19.91], [2.71, 4.34, 20.87], [1.31, 1.6, 20.88], [-1.36, 7.72, 21.28], [0.02, 10.43, 21.28], [-1.26, 9.46, 22.23], [-0.08, 6.73, 22.21], [-0.03, 8.39, 23.31], [-1.3, 5.65, 23.29], [-4.06, 6.29, 23.52], [2.7, 3.59, 23.48], [1.53, 2.72, 24.48], [2.43, 5.45, 24.48], [-2.72, 7.01, 25.48], [1.34, 4.24, 25.44], [-1.26, 4.95, 7.33], [-0.08, 2.22, 7.33], [4.23, 6.46, 8.32], [-0.22, 3.73, 8.32], [0.07, 5.61, 9.31], [-1.41, 2.88, 9.31], [1.33, 8.97, 9.57], [2.68, 6.24, 9.57], [-3.93, 5.18, 10.6], [2.59, 7.91, 10.6], [-2.67, 4.19, 11.57], [1.33, 6.92, 11.57], [-1.36, 2.12, 11.95], [0.02, 4.85, 11.95], [-1.34, 3.83, 12.91], [-0.0, 1.1, 12.91], [-0.0, 2.83, 13.88], [4.01, 5.56, 13.88], [1.34, 6.25, 14.27], [-2.68, 3.52, 14.27], [1.34, 7.98, 15.24], [-2.68, 5.25, 15.24], [2.68, 6.98, 16.22], [-4.01, 4.25, 16.22], [-1.34, 4.94, 16.6], [-0.0, 2.21, 16.6], [4.01, 6.67, 17.58], [0.0, 3.94, 17.58], [-0.0, 0.21, 18.55], [-1.34, 2.94, 18.55], [1.34, 9.08, 18.94], [2.68, 6.35, 18.94], [-4.01, 5.35, 19.91], [2.68, 8.08, 19.91], [-2.64, 4.34, 20.87], [1.29, 7.08, 20.86], [-1.36, 2.24, 21.27], [0.01, 4.99, 21.27], [-1.27, 3.99, 22.22], [-0.08, 1.26, 22.23], [-0.03, 2.91, 23.27], [4.03, 5.65, 23.3], [1.33, 6.34, 23.44], [-2.64, 3.58, 23.48], [1.54, 8.21, 24.51], [-2.83, 5.48, 24.52], [2.51, 6.95, 25.52], [-3.82, 4.25, 25.55], [4.4, 5.6, 43.07], [1.19, 1.24, 42.05], [-0.42, 1.78, 39.85], [-4.7, 5.06, 39.86], [4.41, 5.6, 37.67], [1.19, 1.23, 36.71], [4.4, 5.6, 34.62], [1.19, 1.23, 33.66], [-0.41, 1.78, 31.47], [-4.7, 5.05, 31.48], [4.4, 5.6, 29.29], [1.17, 1.23, 28.27], [-3.09, 4.51, 43.07], [-0.95, 5.6, 42.05], [-2.56, 6.15, 39.85], [-1.48, 3.96, 39.86], [-3.09, 4.51, 37.67], [-0.95, 5.6, 36.71], [-3.09, 4.51, 34.62], [-0.95, 5.6, 33.66], [-2.56, 6.14, 31.47], [-1.49, 3.96, 31.48], [-3.09, 4.51, 29.27], [-0.95, 5.59, 28.24], [-2.02, 7.79, 43.07], [0.12, 8.88, 42.05], [3.87, 3.96, 39.85], [-0.41, 7.24, 39.86], [-2.02, 7.78, 37.67], [0.12, 8.87, 36.71], [-2.02, 7.78, 34.62], [0.12, 8.88, 33.66], [3.87, 3.96, 31.47], [-0.42, 7.24, 31.47], [-2.02, 7.78, 29.28], [0.11, 8.87, 28.27], [1.19, 6.7, 43.07], [-2.02, 2.33, 42.05], [1.73, 8.33, 39.85], [2.8, 6.15, 39.86], [1.19, 6.69, 37.67], [-2.02, 2.32, 36.71], [1.19, 6.69, 34.62], [-2.02, 2.32, 33.66], [1.72, 8.33, 31.47], [2.8, 6.15, 31.48], [1.19, 6.69, 29.28], [-2.01, 2.33, 28.3], [0.12, 3.42, 43.07], [2.26, 4.51, 42.05], [0.65, 5.05, 39.85], [1.73, 2.87, 39.86], [0.12, 3.41, 37.67], [2.26, 4.51, 36.71], [0.12, 3.42, 34.62], [2.26, 4.51, 33.66], [0.66, 5.06, 31.47], [1.73, 2.87, 31.48], [0.12, 3.42, 29.29], [2.28, 4.51, 28.3]], "relaxed_positions_A": [[4.09, 4.95, 7.33], [-0.08, 7.68, 7.33], [-1.13, 6.46, 8.32], [-0.22, 9.19, 8.32], [0.07, 0.15, 9.31], [-1.41, 8.34, 9.31], [1.33, 3.52, 9.57], [-2.67, 6.24, 9.57], [1.42, 5.18, 10.6], [-2.76, 7.91, 10.6], [2.69, 4.19, 11.57], [1.33, 1.46, 11.57], [-1.36, 7.58, 11.95], [0.02, 10.31, 11.95], [-1.34, 9.29, 12.91], [0.0, 6.56, 12.91], [0.0, 8.29, 13.88], [-1.34, 5.56, 13.88], [-4.01, 6.25, 14.27], [2.68, 3.52, 14.27], [1.34, 2.52, 15.24], [2.68, 5.25, 15.24], [-2.68, 6.98, 16.22], [1.34, 4.25, 16.22], [4.01, 4.94, 16.6], [0.0, 7.67, 16.6], [-1.34, 6.67, 17.58], [0.0, 9.4, 17.58], [0.0, 5.67, 18.55], [-1.34, 8.4, 18.55], [1.34, 3.62, 18.94], [-2.68, 6.35, 18.94], [1.34, 5.35, 19.91], [-2.68, 8.08, 19.91], [2.7, 4.34, 20.88], [1.32, 1.61, 20.89], [-1.35, 7.73, 21.27], [0.02, 10.45, 21.27], [-1.28, 9.48, 22.23], [-0.06, 6.75, 22.22], [-0.03, 8.39, 23.31], [-1.3, 5.65, 23.28], [-4.05, 6.29, 23.53], [2.7, 3.59, 23.49], [1.53, 2.73, 24.49], [2.44, 5.46, 24.49], [-2.71, 7.02, 25.48], [1.33, 4.25, 25.44], [-1.26, 4.95, 7.33], [-0.08, 2.22, 7.33], [4.23, 6.46, 8.32], [-0.22, 3.73, 8.32], [0.07, 5.61, 9.31], [-1.41, 2.88, 9.31], [1.33, 8.97, 9.57], [2.68, 6.24, 9.57], [-3.93, 5.18, 10.6], [2.59, 7.91, 10.6], [-2.67, 4.19, 11.57], [1.33, 6.92, 11.57], [-1.36, 2.12, 11.95], [0.02, 4.85, 11.95], [-1.34, 3.83, 12.91], [0.0, 1.1, 12.91], [0.0, 2.83, 13.88], [4.01, 5.56, 13.88], [1.34, 6.25, 14.27], [-2.68, 3.52, 14.27], [1.34, 7.98, 15.24], [-2.68, 5.25, 15.24], [2.68, 6.98, 16.22], [-4.01, 4.25, 16.22], [-1.34, 4.94, 16.6], [0.0, 2.21, 16.6], [4.01, 6.67, 17.58], [0.0, 3.94, 17.58], [0.0, 0.21, 18.55], [-1.34, 2.94, 18.55], [1.34, 9.08, 18.94], [2.68, 6.35, 18.94], [-4.01, 5.35, 19.91], [2.68, 8.08, 19.91], [-2.65, 4.34, 20.88], [1.3, 7.08, 20.87], [-1.35, 2.25, 21.26], [0.01, 5.0, 21.26], [-1.28, 4.01, 22.22], [-0.06, 1.28, 22.23], [-0.02, 2.92, 23.27], [4.03, 5.66, 23.29], [1.33, 6.33, 23.45], [-2.65, 3.57, 23.49], [1.53, 8.22, 24.52], [-2.83, 5.49, 24.52], [2.51, 6.96, 25.52], [-3.82, 4.26, 25.55], [4.4, 5.61, 43.1], [1.19, 1.24, 42.08], [-0.42, 1.78, 39.89], [-4.7, 5.06, 39.89], [4.41, 5.6, 37.7], [1.19, 1.23, 36.74], [4.4, 5.6, 34.65], [1.19, 1.23, 33.69], [-0.41, 1.78, 31.49], [-4.7, 5.06, 31.49], [4.41, 5.6, 29.3], [1.17, 1.24, 28.26], [-3.09, 4.51, 43.1], [-0.95, 5.61, 42.08], [-2.56, 6.15, 39.89], [-1.48, 3.97, 39.89], [-3.09, 4.51, 37.7], [-0.95, 5.6, 36.74], [-3.09, 4.51, 34.65], [-0.95, 5.6, 33.69], [-2.56, 6.15, 31.48], [-1.49, 3.97, 31.49], [-3.09, 4.51, 29.27], [-0.95, 5.6, 28.23], [-2.02, 7.79, 43.1], [0.12, 8.88, 42.08], [3.87, 3.96, 39.89], [-0.41, 7.24, 39.89], [-2.02, 7.78, 37.7], [0.12, 8.88, 36.74], [-2.02, 7.79, 34.65], [0.12, 8.88, 33.69], [3.87, 3.96, 31.48], [-0.41, 7.24, 31.49], [-2.02, 7.78, 29.28], [0.11, 8.87, 28.26], [1.19, 6.7, 43.1], [-2.02, 2.33, 42.08], [1.73, 8.33, 39.89], [2.8, 6.15, 39.89], [1.19, 6.69, 37.7], [-2.02, 2.33, 36.74], [1.19, 6.69, 34.65], [-2.02, 2.33, 33.69], [1.73, 8.33, 31.48], [2.8, 6.15, 31.49], [1.19, 6.69, 29.28], [-2.01, 2.34, 28.29], [0.12, 3.42, 43.1], [2.26, 4.51, 42.08], [0.65, 5.06, 39.89], [1.73, 2.87, 39.89], [0.12, 3.42, 37.7], [2.26, 4.51, 36.74], [0.12, 3.42, 34.65], [2.26, 4.51, 33.69], [0.66, 5.06, 31.48], [1.73, 2.87, 31.49], [0.12, 3.42, 29.29], [2.28, 4.52, 28.29]], "largest_force_eV_per_A": 0.031}, "notes_on_the_results": {"warnings": ["The Fermi level has reached r²SCAN's own conduction band, whose carriers hold it back, so the barriers are less sure. The edges are read just behind the relaxed atoms.", "ZrSiS has few states at its Fermi level, which its faces, strain or doping can therefore move, and it's calculated without spin–orbit coupling."]}, "run_times": ["structure search with the learned potential PET-MAD and D3 (156 atoms): 284 s on 16 vCPUs (AMD EPYC).", "r²SCAN+rVV10 potentials and edges of a bulk crystal in our DFT code (6 atoms): 7 s on 16 vCPUs (Intel Xeon).", "HSE06 band edges of a bulk crystal in our DFT code (6 atoms): 8 s on 16 vCPUs (AMD EPYC).", "r²SCAN+rVV10 relaxation of a slab in our DFT code, 3 runs (60 to 156 atoms): 40 to 543 s each on 16 vCPUs (Intel Xeon).", "r²SCAN+rVV10 single point of a slab in our DFT code (156 atoms): 174 s on 60 vCPUs (AMD EPYC).", "r²SCAN+rVV10 single point of a slab in our DFT code, 2 runs (60 to 96 atoms): 131 to 211 s each on 16 vCPUs (Intel Xeon)."]}